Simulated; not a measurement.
{"series": "Adsorption of SiBr4 on monoclinic HfO₂(-111)", "what_changes": "how the surface is ended", "about": "These values are gathered from the members' own records, and the series may have further members that aren't given here. A pair of members is compared in the methods that have both. The methods disagree on it if two put it in opposite orders, each by more than any stated margin, and it's otherwise too close to tell if one is within that margin. Signs are counted likewise. A percentage is null where the mean size is within the margin. Agreement between methods doesn't show that they're right.", "quantities": [{"quantity": "adsorption energy, in eV", "methods_and_checks": ["Plane-wave PAW DFT, with one adsorbate in a periodic slab's cell. A learned potential proposed the poses, r²SCAN+rVV10 relaxed the best, and the other functionals took its lowest structure, which they relaxed again on metals and left as it was elsewhere, so another form may be lower in them. Each value is for the lowest structure found in which the adsorbate stays whole, counted from the clean slab and the free adsorbate, and is negative for binding. A member that reacted in every start, or in effect in its lowest structure, is missing. Reactions weren't searched for and no barrier was calculated, so a member with no remark on a lower product may be only metastable too. Members can also differ in their cell, as each one's coverage shows, and unlike surfaces in their slab's thickness and in how fully they're ended."], "members": [{"member": "bare monoclinic HfO₂(-111)", "note": "0.8 per nm²; Br bonded to the surface's Hf at 2.81 Å, with 1 Hf–O bond of the slab opened; the search also met a lower product of a reaction, at -3.16 eV in r²SCAN+rVV10; its class is unchecked against measurements", "r²SCAN+rVV10": -1.35, "rev-vdW-DF2": -0.99, "RPBE-D3": -0.8, "HSE06-D3": -1.71, "ωB97M-V": -1.34}, {"member": "fluorinated monoclinic HfO₂(-111), with 18.3 F per nm²", "note": "0.8 per nm²; no bond to the surface; counted from a metastable form of the clean slab; its class is unchecked against measurements", "r²SCAN+rVV10": -0.52, "rev-vdW-DF2": -0.39, "RPBE-D3": -0.44, "HSE06-D3": -0.71, "ωB97M-V": -0.57}, {"member": "hydroxylated monoclinic HfO₂(-111), with 2.3 terminal OH and 2.3 bridging OH per nm²", "note": "0.8 per nm²; Br bonded to the surface's Hf at 2.81 Å, with 1 Br–Si bond much stretched; the search also met a lower product of a reaction, at -2.81 eV in r²SCAN+rVV10; its class is unchecked against measurements; its own record has a doubt", "r²SCAN+rVV10": -1.75, "rev-vdW-DF2": -1.25, "RPBE-D3": -0.89, "HSE06-D3": -2.07, "ωB97M-V": -1.89}], "agreement": {"margin": 0.05, "all methods": {"on_each_member's_sign": {"agree": 3, "disagree": 0}, "on_each_pair's_order": {"agree": 3, "disagree": 0}}, "rev-vdW-DF2 against r²SCAN+rVV10": {"on_each_member's_sign": {"agree": 3, "disagree": 0}, "on_each_pair's_order": {"agree": 3, "disagree": 0}, "mean_difference": 0.33, "mean_absolute_difference_as_percent_of_the_mean_size": 27.3, "mean_absolute_difference_in_changes_between_members_as_percent_of_their_mean_size": 30.1}, "RPBE-D3 against r²SCAN+rVV10": {"on_each_member's_sign": {"agree": 3, "disagree": 0}, "on_each_pair's_order": {"agree": 3, "disagree": 0}, "mean_difference": 0.497, "mean_absolute_difference_as_percent_of_the_mean_size": 41.2, "mean_absolute_difference_in_changes_between_members_as_percent_of_their_mean_size": 63.4}, "HSE06-D3 against r²SCAN+rVV10": {"on_each_member's_sign": {"agree": 3, "disagree": 0}, "on_each_pair's_order": {"agree": 3, "disagree": 0}, "mean_difference": -0.29, "mean_absolute_difference_as_percent_of_the_mean_size": 24.0, "mean_absolute_difference_in_changes_between_members_as_percent_of_their_mean_size": 13.8}, "ωB97M-V against r²SCAN+rVV10": {"on_each_member's_sign": {"agree": 3, "disagree": 0}, "on_each_pair's_order": {"agree": 3, "disagree": 0}, "mean_difference": -0.06, "mean_absolute_difference_as_percent_of_the_mean_size": 5.5, "mean_absolute_difference_in_changes_between_members_as_percent_of_their_mean_size": 12.2}}}]}